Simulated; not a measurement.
{"formula": "Y3Mg2Au3Zn", "space_group": "Amm2", "property": "Bader charges", "method": {"name": "r²SCAN, with Bader's analysis of the density", "program": "our DFT code", "known_error": "In our tests on over 100 crystals, our DFT code's and VASP's mean charges of an element differed by 0.01 e in the median, and by about 0.3 e at most, in perchlorates, where our DFT code's match a calculation with all the electrons."}, "notes": ["Sites are numbered by element in the order of the structure's list, and are given only where an element's atoms differ by 0.05 e or more.", "A Bader charge is not an oxidation state: in a salt it's usually smaller, and in an alloy it also counts how the atoms share the space.", "Our own script averages the atoms' charges, and gives any maximum of the density on a bond between two like atoms of a non-metal or metalloid to those atoms.", "Electrons between the atoms, as in an electride, count as an atom's unless the density has a maximum there.", "The values leave out spin–orbit coupling."], "structure": {"cell": {"a": 4.029, "b": 13.064, "c": 7.49}, "sites": [["Y", "2a", 0, 0, 0], ["Y", "4d", 0, 0.1987, 0.3639], ["Mg", "4e", 0.5, 0.1211, 0.6969], ["Au", "2a", 0, 0, 0.5697], ["Au", "4e", 0.5, 0.1688, 0.0699], ["Zn", "2b", 0.5, 0, 0.3225]], "relaxed_in": "r²SCAN", "starting_structure": "a guess, made by putting other elements into another crystal's structure, and relaxing or resizing it with learned potentials"}, "values": {"mean_charges_e": {"Y": 1.69, "Mg": 1.42, "Au": -2.54, "Zn": -0.28}, "charges_of_unlike_sites_e": {"Au1": -2.65, "Au2": -2.49}, "mean_basin_volumes_Å3": {"Y": 16.6, "Mg": 7.6, "Au": 37.5, "Zn": 19.5}}, "ground_state": {"method": "r²SCAN", "program": "our DFT code", "energy_above_hull_meV_per_atom": 0, "magnetic_order": "none"}, "run_times": {"this_property": ["Our DFT code, r²SCAN single point with Bader charges (9 atoms, 480 k-points): 70 s on 4 vCPUs (AMD EPYC)."]}}